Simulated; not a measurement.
{"material": "R-3m Bi(01-12) on Fm-3m YN(100)", "family": "metals on semiconductors and insulators", "design": {"substrate": "YN", "film": "Bi", "fit": 1}, "method": "One abrupt interface between two stoichiometric slabs in vacuum, at 0 K, with the film strained to the substrate. Each crystal was relaxed beforehand in r²SCAN+rVV10 in VASP. The learned potential PET-MAD ranked its faces and endings, and with D3 chose the arrangement, and but for a ferromagnet set the film's thinning and inner displacements and each slab's far face, which DFT holds as they are. r²SCAN+rVV10 in our DFT code (PAW, 480 eV, dipole correction) relaxed up to 6 Å on each side of the interface, and the same atoms of each slab alone, for up to three pairs of endings. The values are those of the pair with the highest work of separation less what its two cuts cost in the potential. Band edges are those of the unstrained bulk crystals in HSE06, plus any spin–orbit shift from r²SCAN in VASP, lined up by the atoms' potentials in each slab's middle, and followed to the interface along any field there.", "check_against_measurements": {"summary": "The barriers were compared with published measurements on 249 pairs, whatever face was measured and with a pair's two barriers related by its measured gap, and were 0.45 eV off for electrons and 0.53 for holes (root mean square), with the largest misses on wide gaps. Their differences between two substrates under one metal beat predicting none, though for electrons only narrowly without the gaps of over 5 eV, but those between two metals on one substrate didn't: they were 0.44 eV off against 0.38, though 70% of those measured at 0.2 eV or more had the right sign. The works were compared with those of 62 pairs, mostly from liquid drops on ceramics or glass and then raised by 28% (the median by which the solid metals' calculated surface energies exceed their liquids' measured surface tensions), and were 0.76 J/m² too high on average, most of all on nitrides, SiC and diamond, and their differences were worse than predicting none (1.04 against 0.54 J/m²). The dipole is unchecked. Where two metals' barriers were calculated to differ by 0.65 eV or more, the measured difference was typically a third of that, so a ranking of metals is the calculation's, and may not hold in real contacts. The 25 electron barriers that were calculated at 0.6 eV or less, with 1.5 eV or more for holes, were 0.5 eV too low on average. About a fifth of the library was added after this comparison: most of its magnets, ordered alloys and semimetals, every crystal of over 24 atoms, and those with Pr, Nd or a noble gas. Eleven electron barriers with those metals, seven of them Cr's, were then 0.77 eV off, or 0.43 without Cr on BN, which was 2.2 eV too low. Three more were stopped unfinished.", "properties": {"electron barrier": {"bar": "missed, with an error in a change of substrate of 0.63 eV, against a bar of 0.40 and 1.31 for predicting no change", "least_change_taken_as_resolved": "0.65 eV"}, "hole barrier": {"bar": "missed, with an error in a change of substrate of 0.80 eV, against a bar of 0.40 and 1.71 for predicting no change", "least_change_taken_as_resolved": "0.8 eV"}}, "failed": {"a barrier's change between two metals on one substrate": "an error of 0.44 eV, against a bar of 0.40 and 0.38 for predicting no change", "work of separation": "an error in a change of 1.04 J/m², against a bar of 0.45 and 0.54 for predicting no change"}}, "warnings": ["Nothing tests whether the two crystals would react, or whether this interface could be grown. Other faces, endings or oxygen contents can give very different values."], "caution": "Some of these results are doubtful; see the notes after them.", "substrate": {"formula": "YN", "space_group": "Fm-3m", "lattice_lengths_A": [4.887, 4.887, 4.887], "face": "(100)", "cells_in_the_ending": 1, "outer_planes_before_relaxing": "YN, YN at 2.4 Å", "hse06_gap_eV": 1.06, "spin_orbit_coupling_included": true, "bare_ionisation_energy_eV": 3.99, "bare_electron_affinity_eV": 2.92}, "film": {"formula": "Bi", "space_group": "R-3m", "lattice_lengths_A": [4.524, 4.524, 12.052], "face": "(01-12)", "cells_in_the_ending": 1, "outer_planes_before_relaxing": "Bi₂, Bi₂ at 3.4 Å", "bare_work_function_eV": 4.2}, "fit": "5 cells of Bi(01-12) on 9 of YN(100), with [21-3-2] along [011], in 107.5 Å² and 220 atoms; the film is strained by +2.5% and −3.2% in the plane and +0.5% along its normal", "values": {"electron_barrier_eV": 0.3, "hole_barrier_eV": 0.76, "work_of_separation_J_per_m2": 0.64, "shortest_distance_across_A": 2.98, "interface_dipole_eV": 0.98}, "standard_errors": {}, "definitions": {"electron_barrier_eV": "The substrate's conduction edge less the Fermi level.", "hole_barrier_eV": "The Fermi level less the substrate's valence edge.", "work_of_separation_J_per_m2": "The energy to part the interface into two relaxed slabs, with the film still strained.", "shortest_distance_across_A": "The shortest distance between an atom of the substrate and one of the film.", "interface_dipole_eV": "How far joining raises the film's levels against the substrate's, from where a common vacuum level puts them."}, "search": ["the learned potential PET-MAD, with D3's dispersion, relaxed 32 placings, and has a work of separation of 0.85 J/m² for this one", "YN ends, before relaxing and in one cell of its face, in YN, YN at 2.4 Å", "Bi ends, before relaxing and in one cell of its face, in Bi₂, Bi₂ at 3.4 Å"], "other_endings": [], "bonding": "shortest distance across 2.98 Å (Bi–N, the film's atom first); contacts within 1.17 times their covalent radii and 0.7 Å of both atoms' shortest: Bi–Y 13.0 per nm² at 3.37–3.95 Å", "structure": {"cell_A": [[10.366, 0.0, 0.0], [0.0, 10.366, 0.0], [0.0, 0.0, 48.0]], "symbols": "Y N Y N Y N Y N Y N Y N Y N Y N Y N Y N Y N Y N Y N Y N Y N Y N Y N Y N Y N Y N Y N Y N Y N Y N Y N Y N Y N Y N Y N Y N Y N Y N Y N Y N Y N Y N Y N Y N Y N Y N Y N Y N Y N Y N Y N Y N Y N Y N Y N Y N Y N Y N Y N Y N Y N Y N Y N Y N Y N Y N Y N Y N Y N Y N Y N Y N Y N Y N Y N Y N Y N Y N Y N Y N Y N Y N Y N Y N Y N Y N Y N Y N Y N Y N Y N Y N Y N Y N Y N Y N Bi Bi Bi Bi Bi Bi Bi Bi Bi Bi Bi Bi Bi Bi Bi Bi Bi Bi Bi Bi Bi Bi Bi Bi Bi Bi Bi Bi Bi Bi Bi Bi Bi Bi Bi Bi Bi Bi Bi Bi", "substrate_atoms": 180, "positions_from_the_learned_potential_A": [[1.73, 1.73, 6.66], [3.45, 3.45, 6.69], [0.0, 0.0, 9.04], [1.72, 1.73, 9.02], [1.73, 1.73, 11.49], [3.46, -0.0, 11.49], [3.46, 3.46, 13.93], [1.73, 1.73, 13.93], [1.73, 1.73, 16.38], [-0.0, 3.46, 16.38], [0.0, 0.0, 18.82], [1.73, 1.73, 18.82], [1.73, 1.73, 21.26], [3.46, -0.0, 21.26], [0.0, 0.0, 23.71], [1.73, 1.73, 23.71], [1.73, 1.72, 26.17], [10.36, 3.45, 26.18], [0.01, 10.36, 28.61], [1.73, 1.73, 28.49], [1.73, 5.18, 6.66], [3.45, 6.91, 6.69], [0.0, 3.46, 9.04], [1.72, 5.18, 9.02], [1.73, 5.18, 11.49], [3.46, 3.46, 11.49], [3.46, 6.91, 13.93], [1.73, 5.18, 13.93], [1.73, 5.18, 16.38], [-0.0, 6.91, 16.38], [-0.0, 3.46, 18.82], [1.73, 5.18, 18.82], [1.73, 5.18, 21.26], [3.46, 3.46, 21.26], [-0.0, 3.46, 23.71], [1.73, 5.18, 23.71], [1.73, 5.17, 26.17], [10.36, 6.91, 26.17], [0.02, 3.47, 28.61], [1.72, 5.19, 28.48], [1.73, 8.64, 6.66], [3.45, 10.36, 6.69], [0.0, 6.91, 9.04], [1.72, 8.64, 9.02], [1.73, 8.64, 11.49], [3.46, 6.91, 11.49], [3.46, 10.37, 13.93], [1.73, 8.64, 13.93], [1.73, 8.64, 16.38], [-0.0, 10.37, 16.38], [-0.0, 6.91, 18.82], [1.73, 8.64, 18.82], [1.73, 8.64, 21.26], [3.46, 6.91, 21.26], [-0.0, 6.91, 23.71], [1.73, 8.64, 23.71], [1.72, 8.63, 26.17], [10.36, 0.0, 26.19], [10.35, 6.9, 28.59], [1.73, 8.64, 28.49], [5.18, 1.73, 6.66], [6.91, 3.45, 6.69], [3.46, 0.0, 9.04], [5.18, 1.73, 9.02], [5.18, 1.73, 11.49], [6.91, -0.0, 11.49], [6.91, 3.46, 13.93], [5.18, 1.73, 13.93], [5.18, 1.73, 16.38], [3.46, 3.46, 16.38], [3.46, -0.0, 18.82], [5.18, 1.73, 18.82], [5.18, 1.73, 21.26], [6.91, -0.0, 21.26], [3.46, -0.0, 23.71], [5.18, 1.73, 23.71], [5.19, 1.72, 26.17], [3.45, 3.45, 26.17], [3.46, 10.35, 28.58], [5.18, 1.73, 28.47], [5.18, 5.18, 6.66], [6.91, 6.91, 6.69], [3.46, 3.46, 9.04], [5.18, 5.18, 9.02], [5.18, 5.18, 11.49], [6.91, 3.46, 11.49], [6.91, 6.91, 13.93], [5.18, 5.18, 13.93], [5.18, 5.18, 16.38], [3.46, 6.91, 16.38], [3.46, 3.46, 18.82], [5.18, 5.18, 18.82], [5.18, 5.18, 21.26], [6.91, 3.46, 21.26], [3.46, 3.46, 23.71], [5.18, 5.18, 23.71], [5.18, 5.18, 26.17], [3.45, 6.91, 26.17], [3.49, 3.44, 28.58], [5.18, 5.18, 28.47], [5.18, 8.64, 6.66], [6.91, 10.36, 6.69], [3.46, 6.91, 9.04], [5.18, 8.64, 9.02], [5.18, 8.64, 11.49], [6.91, 6.91, 11.49], [6.91, 10.37, 13.93], [5.18, 8.64, 13.93], [5.18, 8.64, 16.38], [3.46, 10.37, 16.38], [3.46, 6.91, 18.82], [5.18, 8.64, 18.82], [5.18, 8.64, 21.26], [6.91, 6.91, 21.26], [3.46, 6.91, 23.71], [5.18, 8.64, 23.71], [5.18, 8.64, 26.17], [3.45, 10.36, 26.17], [3.44, 6.89, 28.59], [5.18, 8.64, 28.48], [8.64, 1.73, 6.66], [10.36, 3.45, 6.69], [6.91, 0.0, 9.04], [8.63, 1.73, 9.02], [8.64, 1.73, 11.49], [10.37, -0.0, 11.49], [10.37, 3.46, 13.93], [8.64, 1.73, 13.93], [8.64, 1.73, 16.38], [6.91, 3.46, 16.38], [6.91, -0.0, 18.82], [8.64, 1.73, 18.82], [8.64, 1.73, 21.26], [10.37, -0.0, 21.26], [6.91, -0.0, 23.71], [8.64, 1.73, 23.71], [8.65, 1.73, 26.18], [6.91, 3.46, 26.17], [6.89, 0.02, 28.61], [8.64, 1.73, 28.51], [8.64, 5.18, 6.66], [10.36, 6.91, 6.69], [6.91, 3.46, 9.04], [8.63, 5.18, 9.02], [8.64, 5.18, 11.49], [10.37, 3.46, 11.49], [10.37, 6.91, 13.93], [8.64, 5.18, 13.93], [8.64, 5.18, 16.38], [6.91, 6.91, 16.38], [6.91, 3.46, 18.82], [8.64, 5.18, 18.82], [8.64, 5.18, 21.26], [10.37, 3.46, 21.26], [6.91, 3.46, 23.71], [8.64, 5.18, 23.71], [8.64, 5.19, 26.17], [6.91, 6.92, 26.17], [6.92, 3.49, 28.58], [8.64, 5.18, 28.48], [8.64, 8.64, 6.66], [10.36, 10.36, 6.69], [6.91, 6.91, 9.04], [8.63, 8.64, 9.02], [8.64, 8.64, 11.49], [10.37, 6.91, 11.49], [10.37, 10.37, 13.93], [8.64, 8.64, 13.93], [8.64, 8.64, 16.38], [6.91, 10.37, 16.38], [6.91, 6.91, 18.82], [8.64, 8.64, 18.82], [8.64, 8.64, 21.26], [10.37, 6.91, 21.26], [6.91, 6.91, 23.71], [8.64, 8.64, 23.71], [8.64, 8.65, 26.18], [6.91, 0.0, 26.18], [6.89, 6.92, 28.59], [8.64, 8.65, 28.5], [9.97, 4.97, 41.34], [0.95, 8.23, 41.26], [0.7, 8.12, 38.22], [10.3, 5.15, 38.27], [8.12, 9.16, 34.73], [1.07, 8.21, 34.77], [1.0, 8.15, 31.67], [0.03, 5.14, 31.78], [5.83, 2.9, 41.34], [7.17, 6.16, 41.26], [6.92, 6.05, 38.22], [6.15, 3.08, 38.27], [3.92, 7.04, 34.87], [7.34, 6.18, 34.84], [7.13, 5.89, 31.81], [6.14, 2.95, 31.8], [1.68, 0.82, 41.34], [3.02, 4.09, 41.26], [2.78, 3.98, 38.22], [2.01, 1.0, 38.27], [10.16, 4.96, 34.84], [3.19, 4.05, 34.84], [2.89, 4.08, 31.81], [2.09, 1.06, 31.67], [7.9, 9.12, 41.34], [9.24, 2.01, 41.26], [9.0, 1.9, 38.22], [8.23, 9.3, 38.27], [6.06, 2.9, 34.86], [9.4, 1.97, 34.71], [9.06, 1.86, 31.58], [8.38, 9.12, 31.6], [3.75, 7.04, 41.34], [5.09, 10.31, 41.26], [4.85, 10.2, 38.22], [4.08, 7.22, 38.27], [1.87, 0.81, 34.77], [5.26, 10.3, 34.81], [5.01, 10.18, 31.76], [4.32, 7.19, 31.84]], "relaxed_positions_A": [[1.73, 1.73, 6.66], [3.45, 3.45, 6.69], [0.0, 0.0, 9.04], [1.72, 1.73, 9.02], [1.73, 1.73, 11.49], [3.46, 0.0, 11.49], [3.46, 3.46, 13.93], [1.73, 1.73, 13.93], [1.73, 1.73, 16.38], [0.0, 3.46, 16.38], [0.0, 0.0, 18.82], [1.73, 1.73, 18.82], [1.73, 1.73, 21.26], [3.46, 0.0, 21.26], [0.0, 0.0, 23.71], [1.73, 1.73, 23.71], [1.73, 1.73, 26.15], [10.37, 3.45, 26.17], [0.02, 10.37, 28.58], [1.73, 1.72, 28.48], [1.73, 5.18, 6.66], [3.45, 6.91, 6.69], [0.0, 3.46, 9.04], [1.72, 5.18, 9.02], [1.73, 5.18, 11.49], [3.46, 3.46, 11.49], [3.46, 6.91, 13.93], [1.73, 5.18, 13.93], [1.73, 5.18, 16.38], [0.0, 6.91, 16.38], [0.0, 3.46, 18.82], [1.73, 5.18, 18.82], [1.73, 5.18, 21.26], [3.46, 3.46, 21.26], [0.0, 3.46, 23.71], [1.73, 5.18, 23.71], [1.73, 5.18, 26.14], [10.36, 6.92, 26.17], [0.02, 3.48, 28.57], [1.72, 5.19, 28.46], [1.73, 8.64, 6.66], [3.45, 10.36, 6.69], [0.0, 6.91, 9.04], [1.72, 8.64, 9.02], [1.73, 8.64, 11.49], [3.46, 6.91, 11.49], [3.46, 10.37, 13.93], [1.73, 8.64, 13.93], [1.73, 8.64, 16.38], [0.0, 10.37, 16.38], [0.0, 6.91, 18.82], [1.73, 8.64, 18.82], [1.73, 8.64, 21.26], [3.46, 6.91, 21.26], [0.0, 6.91, 23.71], [1.73, 8.64, 23.71], [1.72, 8.63, 26.15], [10.36, -0.0, 26.18], [10.36, 6.89, 28.56], [1.72, 8.64, 28.49], [5.18, 1.73, 6.66], [6.91, 3.45, 6.69], [3.46, 0.0, 9.04], [5.18, 1.73, 9.02], [5.18, 1.73, 11.49], [6.91, 0.0, 11.49], [6.91, 3.46, 13.93], [5.18, 1.73, 13.93], [5.18, 1.73, 16.38], [3.46, 3.46, 16.38], [3.46, 0.0, 18.82], [5.18, 1.73, 18.82], [5.18, 1.73, 21.26], [6.91, 0.0, 21.26], [3.46, 0.0, 23.71], [5.18, 1.73, 23.71], [5.19, 1.73, 26.15], [3.46, 3.45, 26.15], [3.47, 10.35, 28.55], [5.19, 1.73, 28.47], [5.18, 5.18, 6.66], [6.91, 6.91, 6.69], [3.46, 3.46, 9.04], [5.18, 5.18, 9.02], [5.18, 5.18, 11.49], [6.91, 3.46, 11.49], [6.91, 6.91, 13.93], [5.18, 5.18, 13.93], [5.18, 5.18, 16.38], [3.46, 6.91, 16.38], [3.46, 3.46, 18.82], [5.18, 5.18, 18.82], [5.18, 5.18, 21.26], [6.91, 3.46, 21.26], [3.46, 3.46, 23.71], [5.18, 5.18, 23.71], [5.18, 5.18, 26.14], [3.45, 6.91, 26.15], [3.48, 3.45, 28.55], [5.18, 5.19, 28.45], [5.18, 8.64, 6.66], [6.91, 10.36, 6.69], [3.46, 6.91, 9.04], [5.18, 8.64, 9.02], [5.18, 8.64, 11.49], [6.91, 6.91, 11.49], [6.91, 10.37, 13.93], [5.18, 8.64, 13.93], [5.18, 8.64, 16.38], [3.46, 10.37, 16.38], [3.46, 6.91, 18.82], [5.18, 8.64, 18.82], [5.18, 8.64, 21.26], [6.91, 6.91, 21.26], [3.46, 6.91, 23.71], [5.18, 8.64, 23.71], [5.18, 8.64, 26.15], [3.45, 10.37, 26.16], [3.45, 6.89, 28.55], [5.19, 8.64, 28.46], [8.64, 1.73, 6.66], [10.36, 3.45, 6.69], [6.91, 0.0, 9.04], [8.63, 1.73, 9.02], [8.64, 1.73, 11.49], [10.37, 0.0, 11.49], [10.37, 3.46, 13.93], [8.64, 1.73, 13.93], [8.64, 1.73, 16.38], [6.91, 3.46, 16.38], [6.91, 0.0, 18.82], [8.64, 1.73, 18.82], [8.64, 1.73, 21.26], [10.37, 0.0, 21.26], [6.91, 0.0, 23.71], [8.64, 1.73, 23.71], [8.64, 1.73, 26.16], [6.92, 3.45, 26.16], [6.88, 0.01, 28.58], [8.64, 1.74, 28.51], [8.64, 5.18, 6.66], [10.36, 6.91, 6.69], [6.91, 3.46, 9.04], [8.63, 5.18, 9.02], [8.64, 5.18, 11.49], [10.37, 3.46, 11.49], [10.37, 6.91, 13.93], [8.64, 5.18, 13.93], [8.64, 5.18, 16.38], [6.91, 6.91, 16.38], [6.91, 3.46, 18.82], [8.64, 5.18, 18.82], [8.64, 5.18, 21.26], [10.37, 3.46, 21.26], [6.91, 3.46, 23.71], [8.64, 5.18, 23.71], [8.64, 5.19, 26.15], [6.92, 6.92, 26.16], [6.91, 3.49, 28.56], [8.65, 5.18, 28.46], [8.64, 8.64, 6.66], [10.36, 10.36, 6.69], [6.91, 6.91, 9.04], [8.63, 8.64, 9.02], [8.64, 8.64, 11.49], [10.37, 6.91, 11.49], [10.37, 10.37, 13.93], [8.64, 8.64, 13.93], [8.64, 8.64, 16.38], [6.91, 10.37, 16.38], [6.91, 6.91, 18.82], [8.64, 8.64, 18.82], [8.64, 8.64, 21.26], [10.37, 6.91, 21.26], [6.91, 6.91, 23.71], [8.64, 8.64, 23.71], [8.64, 8.64, 26.16], [6.92, 0.0, 26.17], [6.88, 6.92, 28.56], [8.63, 8.65, 28.52], [10.05, 4.92, 41.38], [1.02, 8.19, 41.29], [0.78, 8.08, 38.25], [10.38, 5.1, 38.3], [8.12, 9.18, 34.8], [1.05, 8.19, 34.85], [0.99, 8.14, 31.69], [0.05, 5.14, 31.8], [5.9, 2.85, 41.38], [7.24, 6.11, 41.29], [7.0, 6.0, 38.25], [6.23, 3.03, 38.3], [3.92, 7.06, 34.91], [7.34, 6.16, 34.89], [7.08, 5.9, 31.81], [6.16, 2.94, 31.84], [1.76, 0.78, 41.38], [3.09, 4.04, 41.29], [2.85, 3.93, 38.25], [2.08, 0.96, 38.3], [10.16, 4.96, 34.9], [3.18, 4.03, 34.89], [2.87, 4.06, 31.81], [2.11, 1.06, 31.71], [7.98, 9.07, 41.38], [9.31, 1.97, 41.29], [9.07, 1.86, 38.25], [8.3, 9.25, 38.3], [6.06, 2.9, 34.95], [9.39, 1.94, 34.71], [9.01, 1.83, 31.47], [8.42, 9.09, 31.55], [3.83, 7.0, 41.38], [5.17, 10.26, 41.29], [4.93, 10.15, 38.25], [4.16, 7.18, 38.3], [1.86, 0.82, 34.86], [5.25, 10.27, 34.87], [4.96, 10.19, 31.76], [4.33, 7.18, 31.84]], "largest_force_eV_per_A": 0.051}, "notes_on_the_results": {"known_limit": "So thin a slab of Bi(01-12) tends to pair its four planes into two bilayers, and then lacks the bulk's interior. Against measurements of liquid metals on crystals with a gap, this method's works of separation did worse than predicting no change. They are those of ideal, clean faces, and can be many times the measured ones, above all on diamond, SiC and nitrides. Our DFT code often warns that a k-mesh, which is shifted off Γ, lacks the crystal's symmetry. For 107 bulk crystals with that warning, the HSE06 gaps were within 0.1 eV of VASP's. Its effect on the slabs is untested."}, "run_times": ["structure search with the learned potential PET-MAD and D3 (220 atoms): 141 s on 16 vCPUs (AMD EPYC).", "r²SCAN+rVV10 potentials and edges of a bulk crystal in our DFT code (2 atoms): 4 s on 16 vCPUs (AMD EPYC).", "HSE06 band edges of a bulk crystal in our DFT code (2 atoms): 5 s on 16 vCPUs (AMD EPYC).", "r²SCAN+rVV10 relaxation of a slab in our DFT code, 3 runs (40 to 220 atoms): 38 to 583 s each on 16 vCPUs (AMD EPYC, Intel Xeon).", "r²SCAN+rVV10 single point of a slab in our DFT code, 2 runs (180 to 220 atoms): 183 to 612 s each on 60 vCPUs (AMD EPYC).", "r²SCAN+rVV10 single point of a slab in our DFT code (40 atoms): 61 s on 16 vCPUs (AMD EPYC)."]}